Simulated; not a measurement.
{"material": "amorphous Si₇₈Mg₁₄Y₈ oxynitride with 37% N", "family": "silicate, aluminate and oxynitride glasses", "design": {"Al": 0, "Mg": 14, "Sr": 0, "La": 0, "Y": 8, "Sc": 0, "Ta": 0, "Ti": 0, "nitrogen": 37}, "nominal_atomic_percent": {"Si": 30.76, "Mg": 5.52, "Y": 3.15, "O": 38.16, "N": 22.41}, "method": "One small cell of this glass, which a learned potential quenched from the melt. r²SCAN in the DFT code relaxed the atoms without spin, in a cell whose volume the potential had set, and HSE06 was run on the result. A gap lies between a cell's highest filled and lowest empty levels at Γ, so tail and defect states count. The formation energy is from the elements' crystals and O₂ and N₂ molecules, with no correction. The quench is many orders of magnitude faster than any real melt's, and the glass has no hydrogen or pores, so a deposited film may be denser or lighter. This composition may crystallise, unmix or lose nitrogen when it is really melted.", "check_against_measurements": "None of these values has been checked against measurements.", "atoms_in_the_cell": {"Mg": 4, "N": 19, "O": 32, "Si": 26, "Y": 3}, "shows_crystalline_order": false, "formation_energy_ev_per_atom": -2.197, "r2scan_gap_ev": 3.441, "hse06_gap_ev": 4.376, "relaxation": {"converged": true, "steps": 6, "energy_change_ev": -0.098, "largest_force_left_ev_per_angstrom": 0.037}, "structure_from_the_learned_potential": {"cubic_cell_side_angstrom": 10.185, "positions_angstrom": {"Mg": [[6.841, 3.574, 1.162], [1.305, 7.852, 3.028], [3.942, 2.583, 1.194], [5.432, 9.503, 6.943]], "N": [[2.136, 2.089, 8.128], [5.644, 9.595, 0.891], [7.968, 6.24, 8.498], [0.544, 9.987, 8.931], [1.155, 9.75, 5.986], [8.492, 4.44, 10.074], [4.349, 3.299, 7.183], [5.284, 0.122, 3.685], [8.775, 2.968, 2.051], [9.917, 6.717, 0.713], [7.509, 7.37, 0.974], [6.846, 4.528, 3.217], [0.184, 0.991, 3.619], [9.957, 9.013, 2.194], [2.009, 2.161, 5.364], [4.546, 2.813, 4.315], [1.779, 7.176, 4.772], [4.718, 6.825, 0.509], [5.017, 7.599, 2.907]], "O": [[0.715, 5.2, 6.278], [9.268, 4.145, 4.54], [6.494, 0.87, 6.008], [7.755, 0.261, 2.268], [0.204, 2.15, 10.182], [8.898, 3.972, 7.236], [9.443, 8.213, 7.373], [8.421, 6.172, 5.948], [6.755, 3.424, 8.281], [7.577, 2.211, 4.357], [2.027, 8.061, 7.391], [4.907, 3.642, 10.07], [5.297, 5.813, 7.779], [3.868, 8.678, 5.297], [2.537, 2.385, 2.568], [0.86, 4.355, 1.087], [4.478, 9.112, 8.659], [8.767, 6.989, 3.326], [2.767, 9.247, 2.923], [9.413, 1.372, 6.126], [5.329, 5.201, 5.192], [4.317, 4.893, 2.601], [4.107, 0.906, 6.189], [3.352, 0.76, 0.398], [3.157, 5.684, 6.521], [8.297, 9.764, 4.583], [2.369, 4.536, 4.276], [2.005, 5.991, 9.488], [5.779, 1.993, 1.736], [2.308, 6.501, 1.86], [6.835, 8.059, 6.521], [5.32, 1.305, 8.907]], "Si": [[2.246, 8.434, 5.751], [8.19, 3.491, 3.494], [5.158, 1.314, 4.959], [4.012, 6.384, 1.957], [8.117, 7.306, 7.169], [0.642, 9.084, 7.544], [5.307, 4.257, 3.793], [5.235, 2.947, 8.65], [4.193, 8.964, 3.653], [5.84, 7.893, 1.158], [2.762, 2.964, 4.059], [9.692, 3.475, 0.805], [9.107, 10.145, 3.155], [4.635, 0.084, 9.809], [1.235, 5.878, 0.668], [9.393, 4.826, 5.973], [8.437, 6.253, 10.138], [0.956, 1.373, 8.922], [7.944, 4.481, 8.432], [1.973, 5.654, 5.384], [4.592, 4.918, 6.676], [8.021, 1.008, 5.355], [3.063, 2.129, 6.782], [0.666, 1.044, 5.237], [9.013, 7.636, 1.875], [6.152, 0.492, 2.161]], "Y": [[1.492, 0.546, 1.768], [6.94, 6.798, 4.345], [3.681, 6.953, 8.665]]}}, "structure_relaxed_by_dft": {"cubic_cell_side_angstrom": 10.185, "positions_angstrom": {"Mg": [[6.819, 3.571, 1.142], [1.312, 7.857, 3.032], [3.96, 2.569, 1.194], [5.429, 9.534, 6.974]], "N": [[2.118, 2.083, 8.129], [5.621, 9.591, 0.91], [7.97, 6.237, 8.489], [0.572, 9.958, 8.978], [1.159, 9.769, 6.005], [8.503, 4.431, 10.055], [4.331, 3.305, 7.203], [5.285, 0.13, 3.687], [8.758, 2.982, 2.026], [9.906, 6.7, 0.73], [7.496, 7.37, 0.936], [6.847, 4.52, 3.196], [0.196, 0.967, 3.622], [9.963, 9.006, 2.195], [2.004, 2.177, 5.372], [4.544, 2.808, 4.317], [1.768, 7.187, 4.781], [4.7, 6.825, 0.498], [5.012, 7.597, 2.914]], "O": [[0.728, 5.173, 6.249], [9.259, 4.15, 4.521], [6.504, 0.901, 6.02], [7.761, 0.235, 2.27], [0.212, 2.141, 10.184], [8.911, 3.973, 7.217], [9.451, 8.224, 7.381], [8.442, 6.189, 5.946], [6.761, 3.415, 8.267], [7.568, 2.203, 4.333], [2.026, 8.055, 7.396], [4.939, 3.629, 10.071], [5.306, 5.802, 7.759], [3.87, 8.692, 5.325], [2.539, 2.385, 2.564], [0.862, 4.35, 1.088], [4.472, 9.108, 8.678], [8.684, 7.04, 3.308], [2.763, 9.261, 2.954], [9.41, 1.387, 6.124], [5.313, 5.192, 5.182], [4.327, 4.893, 2.588], [4.112, 0.906, 6.195], [3.349, 0.768, 0.406], [3.151, 5.664, 6.509], [8.301, 9.771, 4.6], [2.366, 4.542, 4.238], [1.999, 5.977, 9.492], [5.791, 1.988, 1.745], [2.305, 6.497, 1.876], [6.855, 8.08, 6.535], [5.317, 1.297, 8.898]], "Si": [[2.24, 8.446, 5.766], [8.192, 3.484, 3.477], [5.169, 1.319, 4.973], [4.01, 6.385, 1.959], [8.138, 7.313, 7.171], [0.655, 9.087, 7.567], [5.311, 4.256, 3.788], [5.248, 2.941, 8.648], [4.2, 8.971, 3.673], [5.835, 7.89, 1.14], [2.752, 2.961, 4.059], [9.701, 3.469, 0.795], [9.115, 10.115, 3.174], [4.623, 0.089, 9.816], [1.236, 5.874, 0.67], [9.403, 4.833, 5.951], [8.441, 6.236, 10.13], [0.951, 1.355, 8.93], [7.957, 4.477, 8.416], [1.981, 5.656, 5.364], [4.59, 4.912, 6.672], [8.026, 1.02, 5.351], [3.051, 2.133, 6.794], [0.662, 1.056, 5.242], [8.988, 7.658, 1.851], [6.165, 0.491, 2.164]], "Y": [[1.498, 0.55, 1.773], [6.92, 6.816, 4.376], [3.68, 6.942, 8.653]]}}, "run_times": ["a learned potential's quench at 7 K/ps in LAMMPS, 4 melts to a run, 4 runs (398 to 401 atoms): 3,577 to 3,680 s each on 4 vCPUs (AMD EPYC, Intel Xeon).", "a learned potential's quench of 6 small cells in LAMMPS (81 atoms): 284 s on 4 vCPUs (AMD EPYC).", "r²SCAN relaxation, 6 runs (76 to 84 atoms): 20 to 64 s each on 16 vCPUs (AMD EPYC, Intel Xeon).", "r²SCAN single point, 6 runs (76 to 84 atoms): 5 to 21 s each on 16 vCPUs (AMD EPYC, Intel Xeon).", "HSE06 single point, 6 runs (76 to 84 atoms): 13 to 29 s each on 16 vCPUs (AMD EPYC, Intel Xeon)."]}